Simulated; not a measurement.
{"series": "Core-level shifts of the host's atoms around a guest on a site of Te in zinc-blende CdTe", "what_changes": "the guest and the charge, and with them at times the shape or the kind of site", "about": "These values are gathered from the members' own records, and the series may have further members that aren't given here. A pair of members is compared in the methods that have both. The methods disagree on it if two put it in opposite orders, each by more than any stated margin, and it's otherwise too close to tell if one is within that margin. Signs are counted likewise. A percentage is null where the mean size is within the margin. Agreement between methods doesn't show that they're right.", "quantities": [{"quantity": "the Cd 3d shift of the defect's own Cd, or else of the one whose bonds it changes most, or if our count of bonds finds none, of the one within 5.5 Å that has the largest initial-state shift, against its own site in the perfect crystal (or, if it's on none, the mean of the sites), in eV", "methods_and_checks": ["Each is a ΔSCF shift in VASP, with a whole core hole, on r²SCAN's structure in a cell of 216 sites, and is positive for a higher binding energy. A small v is a vacancy. This method missed its lab check: r²SCAN's shifts of hosts' atoms were a mean 56% off those measured for the same bonds at surfaces, at interfaces and in films, mostly too large at charged defects and too small at neutral ones, and its shifts of guests were 89% off. That of Si–H in silicon had the wrong sign, and no metal's line was checked."], "members": [{"member": "As_Te(-1)", "note": "The Cd is on or near a site of its own, 2.6 Å from the nearest part of the defect, and has 1 As at 2.59 Å and 3 Te at 2.89 Å.", "r²SCAN": -0.6, "HSE06": -0.61, "PBEsol": -0.53}, {"member": "Br_Te(+1)", "note": "The Cd is on or near a site of its own, 3.0 Å from the nearest part of the defect, and has 3 Te at 2.80 Å and 1 Br at 3.02 Å.", "r²SCAN": 0.56, "HSE06": 0.59, "PBEsol": 0.5}, {"member": "Cl_Te(+1)", "note": "The Cd is on or near a site of its own, 3.0 Å from the nearest part of the defect, and has 3 Te at 2.80 Å and 1 Cl at 2.95 Å.", "r²SCAN": 0.58, "HSE06": 0.61, "PBEsol": 0.52}, {"member": "F_Te(+1)", "note": "The Cd is on or near a site of its own, 2.2 Å from the nearest part of the defect, and has 1 F at 2.22 Å and 3 Te at 2.82 to 2.89 Å.", "r²SCAN": 0.29, "HSE06": 0.31, "PBEsol": 0.24}, {"member": "F_Te(-1)", "note": "The Cd is on or near a site of its own, 2.1 Å from the nearest part of the defect, and has 1 Cd at 2.78 Å, 3 Te at 2.98 to 3.19 Å and 1 F at 3.16 Å.", "r²SCAN": -0.62, "HSE06": -0.65, "PBEsol": -0.59}, {"member": "I_Te(+1)", "note": "The Cd is on or near a site of its own, 3.1 Å from the nearest part of the defect, and has 3 Te at 2.79 to 2.80 Å and 1 I at 3.11 Å.", "r²SCAN": 0.52, "HSE06": 0.55, "PBEsol": 0.48}, {"member": "P_Te(-1)", "note": "The Cd is on or near a site of its own, 2.5 Å from the nearest part of the defect, and has 1 P at 2.51 Å and 3 Te at 2.90 Å.", "r²SCAN": -0.57, "HSE06": -0.57, "PBEsol": -0.5}], "agreement": {"margin": 0.1, "all methods": {"on_each_member's_sign": {"agree": 7, "disagree": 0}, "on_each_pair's_order": {"agree": 15, "disagree": 0, "too_close_to_tell": 6}}, "HSE06 against r²SCAN": {"on_each_member's_sign": {"agree": 7, "disagree": 0}, "on_each_pair's_order": {"agree": 15, "disagree": 0, "too_close_to_tell": 6}, "mean_difference": 0.01, "mean_absolute_difference_as_percent_of_the_mean_size": 4.0, "mean_absolute_difference_in_changes_between_members_as_percent_of_their_mean_size": 4.1}, "PBEsol against r²SCAN": {"on_each_member's_sign": {"agree": 7, "disagree": 0}, "on_each_pair's_order": {"agree": 15, "disagree": 0, "too_close_to_tell": 6}, "mean_difference": -0.00571, "mean_absolute_difference_as_percent_of_the_mean_size": 10.2, "mean_absolute_difference_in_changes_between_members_as_percent_of_their_mean_size": 10.4}}}, {"quantity": "the Te 3d shift of the defect's own Te, or else of the one whose bonds it changes most, or if our count of bonds finds none, of the one within 5.5 Å that has the largest initial-state shift, against its own site in the perfect crystal (or, if it's on none, the mean of the sites), in eV", "methods_and_checks": ["Each is a ΔSCF shift in VASP, with a whole core hole, on r²SCAN's structure in a cell of 216 sites, and is positive for a higher binding energy. A small v is a vacancy. This method missed its lab check: r²SCAN's shifts of hosts' atoms were a mean 56% off those measured for the same bonds at surfaces, at interfaces and in films, mostly too large at charged defects and too small at neutral ones, and its shifts of guests were 89% off. That of Si–H in silicon had the wrong sign, and no metal's line was checked."], "members": [{"member": "As_Te(-1)", "note": "The Te is on or near a site of its own, 4.6 Å from the nearest part of the defect, and has 4 Cd at 2.82 to 2.89 Å. It was chosen for its initial-state shift.", "r²SCAN": -0.31, "HSE06": -0.31, "PBEsol": -0.29}, {"member": "Br_Te(+1)", "note": "The Te is on or near a site of its own, 4.6 Å from the nearest part of the defect, and has 4 Cd at 2.80 to 2.86 Å. It was chosen for its initial-state shift.", "r²SCAN": 0.31, "HSE06": 0.31, "PBEsol": 0.29}, {"member": "Cl_Te(+1)", "note": "The Te is on or near a site of its own, 4.6 Å from the nearest part of the defect, and has 4 Cd at 2.80 to 2.87 Å. It was chosen for its initial-state shift.", "r²SCAN": 0.31, "HSE06": 0.31, "PBEsol": 0.29}, {"member": "F_Te(+1)", "note": "The Te is on or near a site of its own, 5.4 Å from the nearest part of the defect, and has 4 Cd at 2.76 to 2.87 Å. It was chosen for its initial-state shift.", "r²SCAN": 0.37, "HSE06": 0.38, "PBEsol": 0.34}, {"member": "F_Te(-1)", "note": "The Te is on or near a site of its own, 4.6 Å from the nearest part of the defect, and has 4 Cd at 2.81 to 2.99 Å. It was chosen for its initial-state shift.", "r²SCAN": -0.47, "HSE06": -0.49, "PBEsol": -0.43}, {"member": "I_Te(+1)", "note": "The Te is on or near a site of its own, 4.7 Å from the nearest part of the defect, and has 4 Cd at 2.79 to 2.86 Å. It was chosen for its initial-state shift.", "r²SCAN": 0.31, "HSE06": 0.31, "PBEsol": 0.29}, {"member": "P_Te(-1)", "note": "The Te is on or near a site of its own, 4.6 Å from the nearest part of the defect, and has 4 Cd at 2.83 to 2.90 Å. It was chosen for its initial-state shift.", "r²SCAN": -0.31, "HSE06": -0.31, "PBEsol": -0.29}], "agreement": {"margin": 0.1, "all methods": {"on_each_member's_sign": {"agree": 7, "disagree": 0}, "on_each_pair's_order": {"agree": 14, "disagree": 0, "too_close_to_tell": 7}}, "HSE06 against r²SCAN": {"on_each_member's_sign": {"agree": 7, "disagree": 0}, "on_each_pair's_order": {"agree": 14, "disagree": 0, "too_close_to_tell": 7}, "mean_difference": -0.00143, "mean_absolute_difference_as_percent_of_the_mean_size": 1.3, "mean_absolute_difference_in_changes_between_members_as_percent_of_their_mean_size": 2.1}, "PBEsol against r²SCAN": {"on_each_member's_sign": {"agree": 7, "disagree": 0}, "on_each_pair's_order": {"agree": 14, "disagree": 0, "too_close_to_tell": 7}, "mean_difference": -0.00143, "mean_absolute_difference_as_percent_of_the_mean_size": 7.1, "mean_absolute_difference_in_changes_between_members_as_percent_of_their_mean_size": 7.5}}}]}